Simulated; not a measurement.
{"formula": "FrHgCmSe3", "space_group": "Cmcm", "property": "orbital make-up of the electronic states", "method": {"name": "r²SCAN+rVV10, with Löwdin's projections of the states", "program": "our DFT code", "known_error": "In our tests on 61 crystals, our DFT code and VASP agreed within 0.05 eV on a centre and 1 point on a share nine times in ten, but another choice of orbitals often changes a share by 10 to 60% of itself, and typically moves a centre by 0.1 eV, or by 0.3 for an early metal's d and 0.7 for a metal's p."}, "notes": ["Our DFT code projects the states on free atoms' orbitals, made orthogonal by Löwdin's method, and our own script averages over energy, so counts and shares are approximate.", "A shell's centre is the mean energy of the middle 80% of its filled states, over all its element's atoms, and its marks are the means around their 10% and 90% points. Its count includes its share of the bonds, so a formally empty shell has one too.", "In reality the 5f states of Cm are much changed by spin–orbit coupling and by correlation, which are left out, so their figures are only a rough guide.", "The shares of the highest filled and the lowest empty state are means over any states that are degenerate with them. Those within 0.3 eV can differ, since a flatter band nearby can outweigh that state.", "The d shell of Cm is wide enough to take in part of the neighbours' states, so its weight in the filled states can be too high.", "These states are calculated without spin–orbit coupling, which would split Hg 5d and Se 4p.", "The remaining notes are on the crystal's structure and ground state.", "Nearly all the compounds of Cm and Fr from which the hull is built are copies of like elements' compounds, so a missing competing phase is likelier than usual.", "The gap in r²SCAN+rVV10 is typically 20 to 30% too narrow, by our tests.", "With spin–orbit coupling a gap in r²SCAN+rVV10 is usually too narrow, so it needn't be nearer the real one than the gap without.", "r²SCAN+rVV10 can choose the wrong magnetic order, or give one to a crystal that really has none."], "caution": "Some of these results are doubtful; see the notes after them.", "structure": {"cell": {"a": 4.309, "b": 16.11, "c": 11.194}, "sites": [["Fr", "4c", 0, 0.2575, 0.25], ["Hg", "4c", 0, 0.548, 0.25], ["Cm", "4a", 0, 0, 0], ["Se", "4c", 0, 0.9418, 0.25], ["Se", "8f", 0, 0.3781, 0.5434]], "relaxed_in": "r²SCAN+rVV10", "starting_structure": "a guess, made by putting other elements into another crystal's structure, with its cell estimated from like compounds, by learned potentials and a fit to DFT's volumes"}, "values": {"filled_shells": {"Hg 5d": {"electrons_per_atom": 9.9, "centre_eV": -6.63, "lower_mark_eV": -7.0, "upper_mark_eV": -5.7}, "Cm 6d": {"electrons_per_atom": 1.9, "centre_eV": null, "lower_mark_eV": null, "upper_mark_eV": -1.1}, "Cm 5f": {"electrons_per_atom": 7.2, "centre_eV": -2.59, "lower_mark_eV": -2.7, "upper_mark_eV": -1.9}, "Se 4p": {"electrons_per_atom": 4.8, "centre_eV": -1.67, "lower_mark_eV": -4.2, "upper_mark_eV": -0.5}}, "shares_within_0.3_eV_of_the_valence_band_top_percent": {"Se 4p": 84, "Cm 5f": 9, "Hg 5d": 3, "Cm 6d": 1, "the rest": 3}, "shares_within_0.3_eV_of_the_conduction_band_bottom_percent": {"Se 4p": 30, "Cm 6d": 3, "Cm 5f": 1, "the rest": 65}, "shares_of_the_highest_filled_state_percent": {"Se 4p": 85, "Cm 5f": 10, "Hg 5d": 4, "the rest": 1}, "shares_of_the_lowest_empty_state_percent": {"Se 4p": 26, "Cm 6d": 3, "the rest": 71}}, "ground_state": {"method": "r²SCAN+rVV10", "program": "our DFT code", "energy_above_hull_meV_per_atom": 0, "magnetic_order": "antiferromagnetic"}, "notes_on_the_results": {"notes": ["Part of Cm 6d lies far down, among the s bands, which pull its lower mark down to −12.1 eV, and can pull its centre too, which comes out at −3.46 eV, so neither is given as a value.", "Energies are from the valence-band top, and states are counted down to −12 eV, or −17 for Hg 5d, Cm 6d and Se 4p. A shell may have gaps between its marks, so its centre is a mean and needn't be a level. Weight in a distant band can pull a mark far out, and the centre too.", "The rest of the states lies in shells that aren't named, such as most elements' outer s, or in no orbital, as between the atoms. At the conduction-band bottom it is so large that the named shells are a poor description. Most metals' empty p shells aren't projected on, so their neighbours' counts and shares take in part of that weight.", "The remaining notes are on the crystal's structure and ground state.", "The ground state's band edges weren't searched for again with spin–orbit coupling, so its gap with that may be too wide."]}, "run_times": {"this_property": ["Our DFT code, r²SCAN+rVV10 single point with density of states (24 atoms, 3×3×3 k-mesh, 245-point k-mesh for the density of states, spin-polarised): 6.6 min on 16 vCPUs (Intel Xeon)."]}}